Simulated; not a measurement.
{"material": "I4/mmm TaNi₂(001) on Fm-3m BaO(100)", "family": "metals on semiconductors and insulators", "design": {"substrate": "BaO", "film": "TaNi2", "fit": 1}, "method": "One abrupt interface between two stoichiometric slabs in vacuum, at 0 K, with the film strained to the substrate. Indices are on the axes of each space group's standard setting. Each crystal was relaxed beforehand in r²SCAN+rVV10 in VASP. The learned potential PET-MAD ranked its faces and endings, and with D3 chose the arrangement, and but for magnetic metals and some other magnets set the film's thinning and inner displacements and each slab's far face, which DFT holds as they are. r²SCAN+rVV10 in our DFT code (PAW, 480 eV, dipole correction) relaxed up to 6 Å on each side of the interface, and the same atoms of each slab alone, for up to three pairs of endings. The values are those of the pair with the highest work of separation less the cost of its two cuts, which is the potential's less what the bare slabs gain in DFT. Band edges are those of the unstrained bulk crystals in HSE06, plus any spin–orbit shift from r²SCAN in VASP, lined up by the atoms' potentials in each slab's middle, and followed to the interface along any field there.", "check_against_measurements": {"summary": "The barriers were compared with published measurements on 249 pairs, whatever face was measured and with a pair's two barriers related by its measured gap, and were 0.45 eV off for electrons and 0.53 for holes (root mean square), with the largest misses on wide gaps. Their differences between two substrates under one metal beat predicting none, though for electrons only narrowly without the gaps of over 5 eV, but those between two metals on one substrate didn't: they were 0.44 eV off against 0.38, though 70% of those measured at 0.2 eV or more had the right sign. The works were compared with those of 62 pairs, mostly from liquid drops on ceramics or glass and then raised by 28% (the median by which the solid metals' calculated surface energies exceed their liquids' measured surface tensions), and were 0.76 J/m² too high on average, most of all on nitrides, SiC and diamond, and their differences were worse than predicting none (1.04 against 0.54 J/m²). The dipole is unchecked. Where two metals' barriers were calculated to differ by 0.65 eV or more, the measured difference was typically a third of that, so a ranking of metals is the calculation's, and may not hold in real contacts. The 25 electron barriers that were calculated at 0.6 eV or less, with 1.5 eV or more for holes, were 0.5 eV too low on average. About a fifth of the library was added after this comparison: most of its magnets, ordered alloys and semimetals, every crystal of over 24 atoms, and those with Pr, Nd or a noble gas. Eleven electron barriers with those metals, seven of them Cr's, were then 0.77 eV off, or 0.43 without Cr on BN, which was 2.2 eV too low. Three more were stopped unfinished.", "properties": {"electron barrier": {"bar": "missed, with an error in a change of substrate of 0.63 eV, against a bar of 0.40 and 1.31 for predicting no change", "least_change_taken_as_resolved": "0.65 eV"}, "hole barrier": {"bar": "missed, with an error in a change of substrate of 0.80 eV, against a bar of 0.40 and 1.71 for predicting no change", "least_change_taken_as_resolved": "0.8 eV"}}, "failed": {"a barrier's change between two metals on one substrate": "an error of 0.44 eV, against a bar of 0.40 and 0.38 for predicting no change", "work of separation": "an error in a change of 1.04 J/m², against a bar of 0.45 and 0.54 for predicting no change"}}, "known_limit": "Against measurements of liquid metals on crystals with a gap, this method's works of separation did worse than predicting no change. They are those of ideal, clean faces, and can be many times the measured ones, above all on diamond, SiC and nitrides. Our DFT code often warns that a k-mesh, which is shifted off Γ, lacks the crystal's symmetry. For 107 bulk crystals with that warning, the HSE06 gaps were within 0.1 eV of VASP's. Its effect on the slabs is untested.", "warnings": ["Nothing tests how far the two crystals would react in time, or whether this interface could be grown. Other faces, endings or oxygen contents can give very different values."], "substrate": {"formula": "BaO", "space_group": "Fm-3m", "lattice_lengths_A": [5.516, 5.516, 5.516], "face": "(100)", "cells_in_the_ending": 1, "outer_planes_before_relaxing": "BaO, BaO at 2.8 Å", "on_the_relaxed_bare_face": "each element's outermost atom lies at a depth of 0.0 Å for Ba and 0.1 Å for O", "hse06_gap_eV": 3.23, "r2scan_rvv10_gap_without_spin_orbit_coupling_eV": 2.27, "spin_orbit_coupling_included": true, "bare_ionisation_energy_eV": 4.07, "bare_electron_affinity_eV": 0.84}, "film": {"formula": "TaNi2", "space_group": "I4/mmm", "lattice_lengths_A": [3.135, 3.135, 7.807], "face": "(001)", "cells_in_the_ending": 1, "outer_planes_before_relaxing": "Ni, Ta at 1.3 Å, Ni at 2.6 Å", "on_the_relaxed_bare_face": "each element's outermost atom lies at a depth of 0.0 Å for Ni and 1.3 Å for Ta", "note": "The lattice lengths are the unstrained crystal's, and the bare levels the strained film's.", "bare_work_function_eV": 5.18}, "fit": "8 cells of TaNi₂(001) on 5 of BaO(100), with [110] along [01-3], in 76.1 Å² and 142 atoms; the film is strained by −1.6% and −1.6% in the plane and +1.3% along its normal", "values": {"electron_barrier_eV": 0.53, "hole_barrier_eV": 2.69, "work_of_separation_J_per_m2": 1.01, "shortest_distance_across_A": 1.93, "interface_dipole_eV": 3.81}, "standard_errors": {}, "definitions": {"electron_barrier_eV": "The substrate's conduction edge less the Fermi level.", "hole_barrier_eV": "The Fermi level less the substrate's valence edge.", "work_of_separation_J_per_m2": "The energy to part the interface into two relaxed slabs, with the film still strained.", "shortest_distance_across_A": "The shortest distance between an atom of the substrate and one of the film.", "interface_dipole_eV": "How far joining raises the film's levels against the substrate's, from where a common vacuum level puts them."}, "search": ["the learned potential PET-MAD, with D3's dispersion, relaxed 32 placings, and has a work of separation of 1.30 J/m² for this one", "BaO ends, before relaxing and in one cell of its face, in BaO, BaO at 2.8 Å", "TaNi₂ ends, before relaxing and in one cell of its face, in Ni, Ta at 1.3 Å, Ni at 2.6 Å"], "other_endings": [], "bonding": "shortest distance across 1.93 Å (Ni–O, the film's atom first); contacts within 1.17 times their covalent radii and 0.7 Å of both atoms' shortest: Ni–O 5.3 per nm² at 1.93 Å, Ni–Ba 5.3 per nm² at 2.84 Å, Ta–Ba 1.3 per nm² at 3.59 Å", "structure": {"cell_A": [[3.901, 7.801, 0.0], [-7.801, 3.901, 0.0], [0.0, 0.0, 43.2]], "symbols": "Ba O Ba O Ba O Ba O Ba O Ba O Ba O Ba O Ba O Ba O Ba O Ba O Ba O Ba O Ba O Ba O Ba O Ba O Ba O Ba O Ba O Ba O Ba O Ba O Ba O Ba O Ba O Ba O Ba O Ba O Ba O Ba O Ba O Ba O Ba O Ni Ta Ni Ni Ta Ni Ni Ta Ni Ni Ta Ni Ni Ta Ni Ni Ta Ni Ni Ta Ni Ni Ta Ni Ni Ta Ni Ni Ta Ni Ni Ta Ni Ni Ta Ni Ni Ta Ni Ni Ta Ni Ni Ta Ni Ni Ta Ni Ni Ta Ni Ni Ta Ni Ni Ta Ni Ni Ta Ni Ni Ta Ni Ni Ta Ni Ni Ta Ni Ni Ta Ni", "substrate_atoms": 70, "positions_from_the_learned_potential_A": [[-3.9, 7.8, 6.87], [-1.96, 5.84, 7.01], [-1.95, 5.85, 9.6], [-3.91, 7.81, 9.55], [-3.9, 7.8, 12.38], [-1.95, 5.85, 12.38], [-1.95, 5.85, 15.14], [-3.9, 7.8, 15.14], [-3.9, 7.8, 17.9], [-1.95, 5.85, 17.9], [-1.95, 5.84, 20.65], [-3.85, 7.86, 20.69], [-4.01, 3.89, 23.44], [-1.79, 5.84, 23.68], [-3.9, 11.7, 6.87], [-1.96, 9.74, 7.01], [-1.95, 9.76, 9.6], [-0.01, 0.0, 9.55], [-3.9, 11.7, 12.38], [-1.95, 9.75, 12.38], [-1.95, 9.75, 15.14], [-3.9, 11.7, 15.14], [-3.9, 11.7, 17.9], [-1.95, 9.75, 17.9], [-1.96, 9.75, 20.66], [3.85, 7.75, 20.7], [-3.89, 7.68, 23.45], [-1.95, 9.6, 23.68], [-0.0, 3.9, 6.87], [-5.86, 5.84, 7.01], [-5.85, 5.85, 9.6], [-0.01, 3.9, 9.55], [-0.0, 3.9, 12.38], [-5.85, 5.85, 12.38], [-5.85, 5.85, 15.14], [-0.0, 3.9, 15.14], [-0.0, 3.9, 17.9], [-5.85, 5.85, 17.9], [-5.85, 5.84, 20.56], [-0.05, 3.95, 20.69], [0.01, 0.12, 23.45], [-5.84, 5.86, 22.98], [-0.0, 7.8, 6.87], [1.95, 5.84, 7.01], [1.95, 5.85, 9.6], [-0.01, 7.81, 9.55], [-0.0, 7.8, 12.38], [1.95, 5.85, 12.38], [1.95, 5.85, 15.14], [-0.0, 7.8, 15.14], [-0.0, 7.8, 17.9], [1.95, 5.85, 17.9], [1.97, 5.84, 20.65], [0.0, 7.8, 20.67], [0.13, 3.9, 23.44], [1.98, 6.01, 23.69], [-3.9, 3.9, 6.87], [-1.96, 1.94, 7.01], [-1.95, 1.95, 9.6], [-3.91, 3.9, 9.55], [-3.9, 3.9, 12.38], [-1.95, 1.95, 12.38], [-1.95, 1.95, 15.14], [-3.9, 3.9, 15.14], [-3.9, 3.9, 17.9], [-1.95, 1.95, 17.9], [-1.94, 1.96, 20.65], [-3.84, 3.85, 20.69], [0.02, 7.8, 23.37], [-2.08, 1.97, 23.69], [-1.94, 8.77, 36.33], [-3.89, 9.75, 35.06], [-1.94, 8.78, 33.68], [-3.89, 9.75, 32.41], [-1.93, 8.77, 31.09], [0.01, 7.8, 29.68], [-1.88, 8.87, 28.4], [-3.88, 9.75, 27.07], [-1.9, 9.23, 25.58], [-3.89, 4.87, 36.33], [-5.84, 5.85, 35.06], [-3.89, 4.87, 33.68], [-5.84, 5.85, 32.41], [-3.88, 4.87, 31.09], [-1.94, 3.9, 29.75], [-3.8, 4.96, 28.54], [-5.84, 5.85, 27.33], [-3.94, 5.08, 25.99], [-0.96, 5.85, 36.33], [-2.91, 6.82, 35.06], [-0.96, 5.85, 33.68], [-2.91, 6.82, 32.41], [-0.96, 5.85, 31.09], [0.9, 4.88, 29.76], [-1.05, 5.9, 28.4], [-2.94, 6.96, 27.16], [-1.41, 5.89, 25.58], [1.96, 6.82, 36.33], [0.01, 7.8, 35.06], [1.97, 6.83, 33.68], [0.02, 7.8, 32.41], [1.97, 6.82, 31.09], [-3.88, 9.75, 29.75], [1.91, 6.74, 28.4], [0.02, 7.8, 26.98], [1.92, 6.39, 25.58], [-2.91, 1.95, 36.33], [-4.86, 2.92, 35.06], [-2.91, 1.95, 33.68], [-4.86, 2.92, 32.41], [-2.91, 1.95, 31.09], [-0.96, 0.88, 29.76], [-2.82, 1.89, 28.4], [-4.72, 2.96, 27.15], [-2.47, 1.91, 25.58], [0.01, 2.92, 36.33], [-1.94, 3.9, 35.06], [0.01, 2.92, 33.68], [-1.93, 3.9, 32.41], [0.02, 2.92, 31.09], [-5.84, 5.85, 29.82], [-0.07, 2.85, 28.54], [-1.93, 3.9, 27.07], [0.07, 2.73, 25.99], [-4.86, 7.8, 36.33], [0.99, 4.87, 35.06], [-4.86, 7.8, 33.68], [0.99, 4.87, 32.41], [-4.86, 7.8, 31.09], [-2.9, 6.93, 29.76], [-4.94, 7.88, 28.54], [0.86, 4.85, 27.16], [-5.06, 7.74, 25.99], [-6.81, 3.9, 36.33], [-0.96, 0.97, 35.06], [-6.81, 3.9, 33.68], [-0.96, 0.97, 32.41], [-6.81, 3.9, 31.09], [-4.76, 2.92, 29.76], [-6.73, 3.81, 28.54], [-0.93, 0.84, 27.16], [-6.61, 3.96, 25.99]], "relaxed_positions_A": [[-3.9, 7.8, 6.87], [-1.96, 5.84, 7.01], [-1.95, 5.85, 9.6], [-3.91, 7.81, 9.55], [-3.9, 7.8, 12.38], [-1.95, 5.85, 12.38], [-1.95, 5.85, 15.14], [-3.9, 7.8, 15.14], [-3.9, 7.8, 17.9], [-1.95, 5.85, 17.9], [-1.95, 5.84, 20.68], [-3.85, 7.86, 20.65], [-4.01, 3.94, 23.44], [-1.79, 5.81, 23.64], [-3.9, 11.7, 6.87], [-1.96, 9.74, 7.01], [-1.95, 9.76, 9.6], [-0.01, 0.0, 9.55], [-3.9, 11.7, 12.38], [-1.95, 9.75, 12.38], [-1.95, 9.75, 15.14], [-3.9, 11.7, 15.14], [-3.9, 11.7, 17.9], [-1.95, 9.75, 17.9], [-1.96, 9.76, 20.68], [3.85, 7.75, 20.65], [-3.93, 7.69, 23.44], [-1.98, 9.59, 23.64], [-0.0, 3.9, 6.87], [-5.86, 5.84, 7.01], [-5.85, 5.85, 9.6], [-0.01, 3.9, 9.55], [0.0, 3.9, 12.38], [-5.85, 5.85, 12.38], [-5.85, 5.85, 15.14], [0.0, 3.9, 15.14], [0.0, 3.9, 17.9], [-5.85, 5.85, 17.9], [-5.85, 5.85, 20.53], [-0.05, 3.95, 20.65], [0.04, 0.11, 23.44], [-5.84, 5.85, 22.93], [-0.0, 7.8, 6.87], [1.95, 5.84, 7.01], [1.95, 5.85, 9.6], [-0.01, 7.81, 9.55], [0.0, 7.8, 12.38], [1.95, 5.85, 12.38], [1.95, 5.85, 15.14], [0.0, 7.8, 15.14], [0.0, 7.8, 17.9], [1.95, 5.85, 17.9], [1.97, 5.84, 20.68], [0.0, 7.8, 20.65], [0.12, 3.86, 23.44], [2.0, 6.01, 23.64], [-3.9, 3.9, 6.87], [-1.96, 1.94, 7.01], [-1.95, 1.95, 9.6], [-3.91, 3.9, 9.55], [-3.9, 3.9, 12.38], [-1.95, 1.95, 12.38], [-1.95, 1.95, 15.14], [-3.9, 3.9, 15.14], [-3.9, 3.9, 17.9], [-1.95, 1.95, 17.9], [-1.94, 1.96, 20.68], [-3.84, 3.85, 20.65], [0.01, 7.8, 23.37], [-2.1, 1.99, 23.64], [-1.95, 8.77, 36.37], [-3.89, 9.75, 35.1], [-1.94, 8.78, 33.72], [-3.89, 9.75, 32.45], [-1.94, 8.78, 31.13], [0.01, 7.8, 29.69], [-1.92, 8.86, 28.45], [-3.89, 9.75, 27.09], [-1.93, 9.24, 25.53], [-3.9, 4.87, 36.37], [-5.85, 5.85, 35.1], [-3.89, 4.88, 33.72], [-5.84, 5.85, 32.45], [-3.89, 4.88, 31.13], [-1.94, 3.9, 29.79], [-3.81, 4.93, 28.56], [-5.84, 5.85, 27.37], [-3.97, 5.03, 26.06], [-0.97, 5.85, 36.37], [-2.92, 6.82, 35.1], [-0.97, 5.85, 33.72], [-2.92, 6.83, 32.45], [-0.96, 5.85, 31.13], [0.92, 4.88, 29.79], [-1.05, 5.87, 28.45], [-2.9, 6.95, 27.19], [-1.43, 5.86, 25.53], [1.96, 6.82, 36.37], [0.01, 7.8, 35.1], [1.96, 6.83, 33.72], [0.01, 7.8, 32.45], [1.96, 6.83, 31.13], [-3.89, 9.75, 29.79], [1.94, 6.74, 28.45], [0.01, 7.8, 26.96], [1.95, 6.36, 25.53], [-2.92, 1.95, 36.37], [-4.87, 2.92, 35.1], [-2.92, 1.95, 33.72], [-4.87, 2.93, 32.45], [-2.91, 1.95, 31.13], [-0.96, 0.91, 29.79], [-2.83, 1.93, 28.45], [-4.74, 2.91, 27.19], [-2.45, 1.94, 25.54], [0.01, 2.92, 36.37], [-1.94, 3.9, 35.1], [0.01, 2.93, 33.72], [-1.94, 3.9, 32.45], [0.01, 2.93, 31.13], [-5.84, 5.85, 29.85], [-0.07, 2.88, 28.56], [-1.94, 3.9, 27.09], [0.09, 2.77, 26.06], [-4.87, 7.8, 36.37], [0.98, 4.87, 35.1], [-4.87, 7.8, 33.72], [0.98, 4.88, 32.45], [-4.86, 7.8, 31.13], [-2.91, 6.9, 29.79], [-4.92, 7.88, 28.56], [0.86, 4.89, 27.19], [-5.02, 7.72, 26.07], [-6.82, 3.9, 36.37], [-0.97, 0.97, 35.1], [-6.82, 3.9, 33.72], [-0.97, 0.98, 32.45], [-6.82, 3.9, 31.13], [-4.8, 2.93, 29.79], [-6.77, 3.82, 28.56], [-0.98, 0.85, 27.19], [-6.66, 3.98, 26.06]], "largest_force_eV_per_A": 0.075}, "run_times": ["structure search with the learned potential PET-MAD and D3 (142 atoms): 193 s on 16 vCPUs (AMD EPYC).", "r²SCAN+rVV10 potentials and edges of a bulk crystal in our DFT code (2 atoms): 4 s on 16 vCPUs (AMD EPYC).", "HSE06 band edges of a bulk crystal in our DFT code (2 atoms): 5 s on 16 vCPUs (AMD EPYC).", "r²SCAN+rVV10 relaxation of a slab in our DFT code, 3 runs (70 to 142 atoms): 39 to 735 s each on 16 vCPUs (AMD EPYC, Intel Xeon).", "r²SCAN+rVV10 single point of a slab in our DFT code, 3 runs (70 to 142 atoms): 31 to 622 s each on 16 vCPUs (AMD EPYC, Intel Xeon)."]}